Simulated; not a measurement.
{"property": "nucleation of a metal on a surface: a small cluster, flat against heaped", "metal": "Ir", "atoms": 4, "substrate": "Mo(110)", "series": ["Ir clusters on Mo(110), by the number of atoms", "Clusters of 4 atoms on Mo(110), by the metal", "Clusters of 4 Ir atoms, by the substrate"], "slab": "The slab was cut from the bulk crystal, and its lowest 48 atoms are held. Its cell has 96 atoms.", "method": "Plane-wave PAW DFT, with a dipole correction, a 3×3 k-mesh and 0.15 eV of Gaussian smearing, from which the energies are extrapolated to none. r²SCAN+rVV10 (cutoff 570 eV) chose the structures. RPBE (420 eV) and PBEsol (420 eV) relaxed those again wherever they give a value, with no wider search. Each of these has its own lattice constant. In the DFT code each final energy had a search for lower electronic states with collinear spins, which doesn't try every magnetic order. There is no spin–orbit, zero-point or thermal term, and no vibrations were calculated. The free atom is in each method's lowest state, which needn't be the real atom's.", "search": "The learned potentials PET-MAD-S v1.6.0 and PET-OMat-S v1.0.0 (with D3) relaxed 216 random, grown and altered starts, and any that split or came within 4.3 Å of its periodic image was dropped. r²SCAN+rVV10 at 450 eV on a 2×2 k-mesh shifted off Γ began to relax 10 of their low structures, and went on with 4, of which 2 had the full settings. A potential also chose some of the relaxations' steps, but every structure here ends on DFT's own forces (at most 0.06 eV/Å, or 0.08 in the other relaxed methods).", "definitions": "A cluster is heaped if an atom sits on top of others, or stands over 1.2 Å above one and clearly further from the slab, so an upright one counts. Any other is called flat, and can be tilted, puckered or even three-dimensional. Either may be a saddle. One under which a bond of the slab has parted counts apart, as reacted. Reactions, alloying and defects weren't searched for. But for their difference, the energies are of the lower of flat and heaped, and a positive binding is a gain.", "known_errors": "This method missed our own marks against measurements. In r²SCAN+rVV10, dimers' binding on metals had a median error of 47% (0.09 eV; always guessing the measured median gives 34%), too strong in 6 of 14, with the right sign in 10 of 11 changes over 0.1 eV. Lone atoms' binding, nearly all on metals, had a median error of 26% (0.53 eV; always guessing the measured median gives 15%), too strong in 21 of 26, with the right sign in 48 of 62 changes over 0.1 eV. Whether the flat cluster of six is the lower gave the observed wetting in 50 of 59 pairs, and wrongly said 'wets' in 9 and 'does not wet' in 0, while guessing that metals alone are wetted gets 50. No nitride, silica or passivated face was among these. A search of twice the effort from another seed, on 25 random pairs of this sort, ended over 0.1 eV lower for 8 of 129 structures and as much higher for 1 (by at most 1.2 eV, or 11% of that one's binding against free atoms). It found 6 forms that the first hadn't, and missed 3. With a denser mesh (and a metal one layer thicker) or a wider sheet, the binding per atom of 12 clusters of four against free atoms moved by at most 0.09 eV (2%). Heaped less flat moved by at most 0.11 eV (10% of its mean size), but for one case whose new search missed the lowest heap, by 2.0 eV.", "energies_eV": {"heaped less flat, for the whole cluster (positive if flat is lower)": {"r²SCAN+rVV10": 2.55, "RPBE": 2.3, "PBEsol": 2.46}, "binding per atom, against lone adatoms": {"r²SCAN+rVV10": 0.2, "RPBE": 0.12, "PBEsol": 0.23}, "binding of the last atom, against a lone adatom": {"r²SCAN+rVV10": 0.38, "RPBE": 0.28, "PBEsol": 0.43}, "energy per atom over the bulk metal": {"r²SCAN+rVV10": -0.04, "RPBE": -0.28, "PBEsol": 0.01}, "binding per atom, against free atoms": {"r²SCAN+rVV10": 7.62, "RPBE": 6.81, "PBEsol": 8.37}, "binding against two clusters, of 2 and 2 atoms": {"r²SCAN+rVV10": 0.68, "RPBE": 0.54, "PBEsol": 0.69}}, "agreement_on_the_sign": {"heaped less flat, for the whole cluster (positive if flat is lower)": "all 3 methods agree", "binding per atom, against lone adatoms": "all 3 methods agree"}, "structures_in_r²SCAN+rVV10": {"surface_cell_ang": [[10.89, -7.7], [7.26, 10.27]], "flat": {"shape": "a line", "raised_atoms": 0, "distances_between_neighbours_ang": [2.72, 2.74, 2.74], "each_atom's_nearest_in_the_slab_ang": ["Mo 2.43, Mo 2.48, Mo 2.78, Mo 2.79", "Mo 2.46, Mo 2.49, Mo 2.78, Mo 2.79", "Mo 2.46, Mo 2.49, Mo 2.79, Mo 2.79", "Mo 2.43, Mo 2.48, Mo 2.77, Mo 2.79"], "heights_over_the_clean_slab's_highest_atom_but_H_ang": [1.84, 1.84, 1.84, 1.84], "largest_move_of_a_slab_atom_but_H_ang": 0.2, "bader_charge_e": -3.01, "atoms'_Hirshfeld_moments_muB": [0.0, 0.0, 0.0, 0.0], "moment_of_the_cell_muB": 0.0, "work_function_eV": 4.59, "binding_within_the_cluster_lifted_off_and_frozen_eV": 7.41, "binding_of_that_frozen_cluster_to_the_slab_eV": 23.05, "distance_to_its_periodic_image_ang": 8.3, "atoms_from_its_middle_ang": ["Ir 1.31 -3.89 0.00", "Ir 0.47 -1.28 0.00", "Ir -0.46 1.28 0.00", "Ir -1.31 3.89 0.00"], "nearest_slab_atoms_ang": ["Mo 0.41 -5.27 -1.79", "Mo -0.41 5.27 -1.79", "Mo 1.40 0.18 -1.75", "Mo -1.40 -0.18 -1.75", "Mo -2.30 2.44 -1.75", "Mo 2.30 -2.44 -1.74", "Mo -0.50 -2.73 -1.77", "Mo 0.51 2.73 -1.77", "Mo -3.12 5.06 -1.74", "Mo 3.12 -5.06 -1.74"]}, "heaped": {"shape": "three-dimensional", "raised_atoms": 1, "distances_between_neighbours_ang": [2.49, 2.49, 2.55, 2.66, 2.66], "each_atom's_nearest_in_the_slab_ang": ["Mo 2.41, Mo 2.56", "Mo 3.46", "Mo 2.40, Mo 2.56, Mo 2.59", "Mo 2.40, Mo 2.56, Mo 2.59"], "heights_over_the_clean_slab's_highest_atom_but_H_ang": [1.84, 3.52, 1.87, 1.87], "largest_move_of_a_slab_atom_but_H_ang": 0.19, "bader_charge_e": -2.21, "atoms'_Hirshfeld_moments_muB": [0.0, 0.0, 0.0, 0.0], "moment_of_the_cell_muB": 0.0, "work_function_eV": 4.74, "binding_within_the_cluster_lifted_off_and_frozen_eV": 11.49, "binding_of_that_frozen_cluster_to_the_slab_eV": 16.42, "distance_to_its_periodic_image_ang": 9.6, "atoms_from_its_middle_ang": ["Ir -0.83 -1.17 -0.44", "Ir 0.28 0.39 1.25", "Ir 1.79 -0.69 -0.41", "Ir -1.24 1.46 -0.41"], "nearest_slab_atoms_ang": ["Mo -0.68 2.93 -2.22", "Mo 2.99 0.34 -2.22", "Mo -1.74 -2.46 -2.25", "Mo -2.58 0.17 -2.17", "Mo 1.02 -2.37 -2.17", "Mo 0.24 0.34 -2.21", "Mo -3.38 2.75 -2.17", "Mo 3.72 -2.27 -2.17"]}}, "lone_adatom": {"binding_against_the_free_atom_eV": {"r²SCAN+rVV10": 7.42, "RPBE": 6.69, "PBEsol": 8.13}, "in_r²SCAN+rVV10": {"each_atom's_nearest_in_the_slab_ang": ["Mo 2.42, Mo 2.42"], "heights_over_the_clean_slab's_highest_atom_but_H_ang": [1.81], "largest_move_of_a_slab_atom_but_H_ang": 0.11, "bader_charge_e": -0.86, "atoms'_Hirshfeld_moments_muB": [0.0], "moment_of_the_cell_muB": 0.0, "work_function_eV": 4.63}}, "free_atom's_unpaired_electrons": {"r²SCAN+rVV10": 3.0, "RPBE": 3.0, "PBEsol": 3.0}, "bulk_metal_cohesive_energy_eV": {"r²SCAN+rVV10": 7.58, "RPBE": 6.53, "PBEsol": 8.38}, "clean_slab_in_r²SCAN+rVV10": {"work_function_eV": 4.75}, "other_runs": "Those of the lone adatom, the clean slab and the other references are in this pair's record of two atoms, and each smaller cluster's in its own.", "run_times": ["search for a cluster's structures on the learned potential PET-MAD-S v1.6.0 (100 atoms): 587 s on 8 vCPUs (AMD EPYC).", "search for a cluster's structures on the learned potential PET-OMat-S v1.0.0 (100 atoms): 570 s on 8 vCPUs (AMD EPYC).", "r²SCAN+rVV10 points of a first look at a cluster (first steps chosen on PET-MAD-S v1.6.0, corrected to them), in the DFT code, 6 runs (100 atoms): 288 to 762 s each on 16 vCPUs (AMD EPYC, Intel Xeon).", "r²SCAN+rVV10 points of a first look at a cluster (first steps chosen on PET-OMat-S v1.0.0, corrected to them), in the DFT code, 4 runs (100 atoms): 252 to 360 s each on 16 vCPUs (AMD EPYC, Intel Xeon).", "r²SCAN+rVV10 points that relax a cluster (first steps chosen on PET-MAD-S v1.6.0, corrected to them), in the DFT code, 2 runs (100 atoms): 90 to 391 s each on 8 vCPUs (AMD EPYC, Intel Xeon).", "r²SCAN+rVV10 points that relax a cluster (first steps chosen on PET-OMat-S v1.0.0, corrected to them), in the DFT code (100 atoms): 393 s on 8 vCPUs (Intel Xeon).", "r²SCAN+rVV10 points that relax a cluster (first steps chosen on PET-MAD-S v1.6.0, corrected to them), in the DFT code (100 atoms): 1,081 s on 16 vCPUs (AMD EPYC).", "r²SCAN+rVV10 points that relax a cluster, with the search for lower states (first steps chosen on PET-MAD-S v1.6.0, corrected to them), in the DFT code, 2 runs (100 atoms): 634 to 820 s each on 32 vCPUs (AMD EPYC, Intel Xeon).", "RPBE points that relax a cluster, with the search for lower states (first steps chosen on PET-MAD-S v1.6.0, corrected to them), in the DFT code, 2 runs (100 atoms): 301 to 314 s each on 32 vCPUs (AMD EPYC).", "PBEsol points that relax a cluster, with the search for lower states (first steps chosen on PET-MAD-S v1.6.0, corrected to them), in the DFT code, 2 runs (100 atoms): 296 to 391 s each on 32 vCPUs (AMD EPYC).", "r²SCAN+rVV10 single points of a cluster lifted off its slab, with the search for lower states, in the DFT code, 2 runs (4 atoms): 486 to 3,251 s each on 8 vCPUs (AMD EPYC, Intel Xeon)."]}